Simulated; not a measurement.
{"material": "Amm2 BaTiO₃(100) on I4₁/amd HfSiO₄(110)", "family": "junctions of semiconductors and insulators", "design": {"substrate": "HfSiO4", "film": "BaTiO3 Amm2", "fit": 1}, "method": "One abrupt interface between two stoichiometric slabs in vacuum, at 0 K, with the film strained to the substrate. Indices are on the axes of each space group's standard setting. Each crystal was relaxed beforehand in r²SCAN+rVV10 in VASP. The learned potential PET-MAD ranked its faces and endings, and with D3 chose the arrangement, and but for magnetic metals and some other magnets set the film's thinning and inner displacements and each slab's far face, which DFT holds as they are. r²SCAN+rVV10 in our DFT code (PAW, 480 eV, dipole correction) relaxed up to 6 Å on each side of the interface, and the same atoms of each slab alone, for up to three pairs of endings. The values are those of the pair with the highest work of separation less the cost of its two cuts, which is the potential's less what the bare slabs gain in DFT. Band edges are those of the unstrained bulk crystals in HSE06, plus any spin–orbit shift from r²SCAN in VASP, lined up by the atoms' potentials in each slab's middle, and followed to the interface along any field there.", "check_against_measurements": {"summary": "The valence offsets were compared with published measurements on 103 pairs, whatever face was measured, and the conduction offsets on 40, many of them derived from measured gaps. They were 0.91 and 0.93 eV off (root mean square). Half of the valence offsets were within 0.38 eV, but 19 missed by over 1 eV, and the worst by 3.9 eV. Sorted afterwards, those with a face that is said to be made neutral by a partly filled plane, or with a warning of a field, did no better than predicting no change, and those with a gap of over 6 eV were about 1.2 eV off. The work and the dipole are unchecked. About a fifth of the library was added after this comparison: most of its magnets, ordered alloys and semimetals, every crystal of over 24 atoms, and those with Pr, Nd or a noble gas.", "properties": {"valence offset": {"bar": "missed, with a mean error in a change of 0.92 eV, against a bar of 0.35 and 1.76 for predicting no change", "least_change_taken_as_resolved": "0.95 eV"}, "conduction offset": {"bar": "missed, with a mean error in a change of 0.70 eV, against a bar of 0.35 and 1.42 for predicting no change", "least_change_taken_as_resolved": "0.95 eV"}}}, "warnings": ["Nothing tests how far the two crystals would react in time, or whether this interface could be grown. Other faces, endings or oxygen contents can give very different values."], "caution": "Some of these results are doubtful; see the notes after them.", "substrate": {"formula": "HfSiO4", "space_group": "I4_1/amd", "lattice_lengths_A": [6.557, 6.557, 5.963], "face": "(110)", "cells_in_the_ending": 1, "outer_planes_before_relaxing": "O₂, HfSi at 0.9 Å, O₂ at 1.7 Å, O₂ at 2.3 Å", "on_the_relaxed_bare_face": "each element's outermost atom lies at a depth of 0.0 Å for O, 0.8 Å for Si and 1.0 Å for Hf", "hse06_gap_eV": 7.29, "r2scan_rvv10_gap_without_spin_orbit_coupling_eV": 6.06, "spin_orbit_coupling_included": true, "bare_ionisation_energy_eV": 9.47, "bare_electron_affinity_eV": 2.18}, "film": {"formula": "BaTiO3", "space_group": "Amm2", "lattice_lengths_A": [3.972, 5.668, 5.683], "face": "(100)", "cells_in_the_ending": 1, "outer_planes_before_relaxing": "TiO₂, BaO at 2.0 Å", "on_the_relaxed_bare_face": "each element's outermost atom lies at a depth of 0.0 Å for O, 0.1 Å for Ti and 1.9 Å for Ba", "note": "The lattice lengths are the unstrained crystal's, and the bare levels the strained film's.", "hse06_gap_eV": 3.52, "r2scan_rvv10_gap_without_spin_orbit_coupling_eV": 2.44, "spin_orbit_coupling_included": true, "bare_ionisation_energy_eV": 7.36, "bare_electron_affinity_eV": 3.84}, "fit": "5 cells of BaTiO₃(100) on 3 of HfSiO₄(110), with [001] along [001], in 82.9 Å² and 269 atoms; the film is strained by +4.9% and −1.8% in the plane and −0.7% along its normal", "values": {"valence_offset_eV": 0.54, "conduction_offset_eV": -3.24, "work_of_separation_J_per_m2": 1.49, "shortest_distance_across_A": 1.88, "interface_dipole_eV": -1.57, "alignment": "straddling (type I), with the lower conduction edge in BaTiO₃ and the higher valence edge in BaTiO₃"}, "standard_errors": {}, "definitions": {"valence_offset_eV": "The film's valence edge less the substrate's.", "conduction_offset_eV": "The film's conduction edge less the substrate's.", "work_of_separation_J_per_m2": "The energy to part the interface into two relaxed slabs, with the film still strained.", "shortest_distance_across_A": "The shortest distance between an atom of the substrate and one of the film.", "interface_dipole_eV": "How far joining raises the film's levels against the substrate's, from where a common vacuum level puts them."}, "search": ["the learned potential PET-MAD, with D3's dispersion, relaxed 32 placings of 2 pairs of endings, and has a work of separation of 1.54 J/m² for this one", "HfSiO₄ ends, before relaxing and in one cell of its face, in O₂, HfSi at 0.9 Å, O₂ at 1.7 Å, O₂ at 2.3 Å", "BaTiO₃ ends, before relaxing and in one cell of its face, in TiO₂, BaO at 2.0 Å"], "other_endings": ["in the same DFT with BaTiO₃ ending in BaO, TiO₂ at 2.0 Å, which ranks 1.13 J/m² behind: valence offset +4.93 eV, conduction offset +1.16 eV, dipole −0.55 eV and work of separation 0.35 J/m², with a bare ionisation energy of 3.98 eV for BaTiO₃ and Ba–O nearest across (its joined cell's furthest atom, of O, moved 0.41 Å)"], "bonding": "shortest distance across 1.88 Å (Ti–O, the film's atom first); contacts within 1.17 times their covalent radii and 0.7 Å of both atoms' shortest: Ti–O 7.2 per nm² at 1.88–2.10 Å, O–Hf 6.0 per nm² at 2.02–2.25 Å", "structure": {"cell_A": [[3.225, 5.015, 0.0], [-13.312, 5.015, 0.0], [0.0, 0.0, 51.2]], "symbols": "O O Hf Si O O O O Hf Si O O O O Hf Si O O O O Hf Si O O O O Hf Si O O O O Hf Si O O O O Hf Si O O O O Hf Si O O O O Hf Si O O O O Hf Si O O O O Hf Si O O O O Hf Si O O O O Hf Si O O O O Hf Si O O O O Hf Si O O O O Hf Si O O O O Hf Si O O O O Hf Si O O O O Hf Si O O O O Hf Si O O O O Hf Si O O O O Hf Si O O O O Hf Si O O O O Hf Si O O Ba O Ti O O Ba O Ti O O Ba O Ti O O Ba O Ti O O Ba O Ti O O Ba O Ti O O Ba O Ti O O Ba O Ti O O Ba O Ti O O Ba O Ti O O Ba O Ti O O Ba O Ti O O Ba O Ti O O Ba O Ti O O Ba O Ti O O Ba O Ti O O Ba O Ti O O Ba O Ti O O Ba O Ti O O Ba O Ti O O Ba O Ti O O Ba O Ti O O Ba O Ti O O Ba O Ti O O Ba O Ti O O", "substrate_atoms": 144, "positions_from_the_learned_potential_A": [[-3.63, 6.09, 6.74], [-8.72, 8.94, 6.73], [-5.05, 5.01, 7.79], [-3.43, 7.52, 7.52], [-4.78, 7.23, 8.48], [-7.61, 7.83, 8.49], [-6.48, 5.44, 9.17], [-9.13, 4.59, 9.18], [-6.19, 7.52, 9.99], [-2.29, 5.02, 10.03], [-7.93, 6.38, 10.88], [-7.66, 3.65, 10.88], [-7.19, 8.67, 11.47], [-5.18, 6.38, 11.47], [-6.66, 2.51, 12.33], [-5.04, 5.02, 12.33], [-11.86, 4.57, 13.19], [-3.74, 5.46, 13.19], [-4.88, 7.96, 13.79], [-7.49, 7.08, 13.79], [-2.29, 5.02, 14.65], [-6.19, 7.52, 14.65], [-9.55, 3.88, 15.51], [-6.05, 6.15, 15.51], [-3.29, 6.15, 16.11], [-9.08, 8.89, 16.11], [-5.04, 5.02, 16.97], [-6.66, 2.51, 16.97], [-4.74, 7.08, 17.83], [-7.64, 7.96, 17.83], [-6.5, 5.46, 18.43], [-9.1, 4.57, 18.43], [-6.19, 7.52, 19.29], [-2.29, 5.02, 19.29], [-7.92, 6.38, 20.15], [-7.65, 3.66, 20.15], [-7.15, 8.66, 20.77], [-5.16, 6.37, 20.75], [-3.4, 7.49, 21.58], [-4.97, 5.01, 21.6], [-11.86, 4.56, 22.45], [-3.71, 5.45, 22.5], [-4.83, 8.0, 23.03], [-7.49, 7.09, 23.13], [-7.68, 5.03, 23.81], [-6.13, 7.58, 23.88], [-9.53, 4.04, 24.56], [-5.93, 6.29, 24.8], [-9.14, 6.09, 6.74], [-0.93, 3.93, 6.73], [-10.56, 5.01, 7.79], [-8.94, 7.52, 7.52], [-10.29, 7.23, 8.48], [0.19, 2.81, 8.49], [-11.99, 5.44, 9.17], [1.9, 4.59, 9.18], [1.61, 2.51, 9.99], [-7.8, 5.02, 10.03], [-0.13, 1.36, 10.88], [-9.95, 8.67, 10.88], [0.61, 3.65, 11.47], [-10.69, 6.38, 11.47], [-8.94, 7.52, 12.33], [-10.56, 5.02, 12.33], [-0.84, 4.57, 13.19], [-9.25, 5.46, 13.19], [-10.4, 7.96, 13.79], [0.31, 2.07, 13.79], [-7.8, 5.02, 14.65], [1.61, 2.51, 14.65], [1.47, 3.88, 15.51], [-11.56, 6.15, 15.51], [-8.8, 6.15, 16.11], [-1.28, 3.88, 16.11], [-10.56, 5.02, 16.97], [-8.94, 7.52, 16.97], [-10.25, 7.08, 17.83], [0.16, 2.95, 17.83], [-12.01, 5.46, 18.43], [1.92, 4.57, 18.43], [1.61, 2.51, 19.29], [-7.8, 5.02, 19.29], [-0.16, 1.36, 20.16], [-9.94, 8.65, 20.12], [0.56, 3.67, 20.78], [-10.69, 6.37, 20.73], [-8.95, 7.55, 21.59], [-10.55, 5.02, 21.61], [-0.88, 4.57, 22.59], [-9.23, 5.5, 22.44], [-10.4, 7.96, 23.0], [0.3, 2.09, 23.05], [3.18, 5.01, 23.99], [-11.67, 7.45, 23.87], [1.68, 3.67, 24.93], [-11.49, 6.02, 24.6], [-1.34, 1.08, 6.74], [-6.44, 3.93, 6.73], [0.47, 5.01, 7.79], [-1.14, 2.51, 7.52], [-2.49, 2.21, 8.48], [-5.32, 2.81, 8.49], [-0.97, 5.44, 9.17], [-3.61, 4.59, 9.18], [-3.9, 2.51, 9.99], [-0.0, 0.0, 10.03], [-2.42, 6.38, 10.88], [-2.15, 3.65, 10.88], [-4.91, 3.65, 11.47], [-2.89, 1.36, 11.47], [-1.14, 2.51, 12.33], [0.47, 5.02, 12.33], [-6.35, 4.57, 13.19], [1.77, 5.46, 13.19], [-2.6, 2.95, 13.79], [-5.2, 2.07, 13.79], [3.22, 5.02, 14.65], [-3.9, 2.51, 14.65], [-4.04, 3.88, 15.51], [-0.54, 6.15, 15.51], [-1.0, 1.14, 16.11], [-6.8, 3.88, 16.11], [0.47, 5.02, 16.97], [-1.14, 2.51, 16.97], [-2.45, 2.07, 17.83], [-5.35, 2.95, 17.83], [-0.98, 5.46, 18.43], [-3.59, 4.57, 18.43], [-3.9, 2.51, 19.29], [3.22, 5.02, 19.29], [-2.43, 6.39, 20.12], [-2.17, 3.66, 20.17], [-4.89, 3.64, 20.75], [-2.95, 1.38, 20.83], [-1.18, 2.51, 21.67], [0.41, 5.01, 21.69], [-6.28, 4.58, 22.47], [1.72, 5.44, 22.54], [-2.59, 2.91, 23.25], [-5.25, 2.07, 23.05], [-2.38, 4.98, 24.16], [-4.0, 2.53, 23.95], [-4.22, 3.96, 24.68], [-0.8, 6.24, 24.92], [-4.13, 7.68, 44.42], [-5.64, 5.33, 44.47], [-5.77, 5.14, 42.6], [-7.61, 4.79, 42.58], [-5.31, 3.32, 42.58], [-4.11, 7.71, 40.56], [-5.65, 5.32, 40.57], [-5.77, 5.12, 38.62], [-7.59, 4.79, 38.62], [-5.32, 3.34, 38.62], [-4.11, 7.72, 36.65], [-5.65, 5.32, 36.65], [-5.77, 5.12, 34.68], [-7.59, 4.79, 34.68], [-5.32, 3.34, 34.68], [-4.11, 7.72, 32.71], [-5.65, 5.32, 32.71], [-5.76, 5.18, 30.88], [-7.51, 4.83, 30.77], [-5.25, 3.42, 30.62], [-4.46, 7.87, 27.88], [-5.58, 5.54, 27.73], [-5.38, 4.87, 26.08], [-7.11, 4.33, 25.63], [-5.16, 3.12, 26.92], [-12.03, 5.68, 44.42], [-10.32, 8.34, 44.47], [-10.45, 8.15, 42.6], [1.02, 2.79, 42.58], [-9.99, 6.33, 42.58], [-12.01, 5.7, 40.56], [-10.33, 8.33, 40.57], [-10.45, 8.13, 38.62], [1.04, 2.79, 38.62], [-10.0, 6.35, 38.62], [-12.01, 5.71, 36.65], [-10.33, 8.32, 36.65], [-10.45, 8.13, 34.68], [1.04, 2.79, 34.68], [-10.0, 6.35, 34.68], [-12.01, 5.71, 32.71], [-10.33, 8.32, 32.71], [-10.4, 8.17, 30.81], [1.1, 2.83, 30.7], [-9.97, 6.44, 30.74], [-11.97, 5.65, 28.84], [-10.29, 8.46, 28.39], [-10.74, 7.93, 26.66], [0.82, 2.61, 27.09], [-10.1, 6.2, 26.78], [-8.08, 6.68, 44.42], [-9.6, 4.33, 44.47], [-9.72, 4.13, 42.6], [-8.34, 8.81, 42.58], [-6.04, 7.33, 42.58], [-8.06, 6.71, 40.56], [-9.6, 4.32, 40.57], [-9.72, 4.12, 38.62], [-8.32, 8.81, 38.62], [-6.05, 7.35, 38.62], [-8.06, 6.71, 36.65], [-9.6, 4.31, 36.65], [-9.72, 4.12, 34.68], [-8.32, 8.81, 34.68], [-6.05, 7.35, 34.68], [-8.06, 6.71, 32.71], [-9.6, 4.31, 32.71], [-9.68, 4.02, 30.7], [-8.35, 8.76, 30.71], [-6.01, 7.21, 30.63], [-8.08, 6.65, 28.62], [-9.46, 4.47, 29.04], [-10.73, 4.59, 25.9], [-9.28, 8.98, 25.71], [-7.05, 8.36, 26.98], [-3.4, 3.67, 44.42], [-1.69, 6.34, 44.47], [-1.81, 6.14, 42.6], [-3.66, 5.8, 42.58], [-1.36, 4.32, 42.58], [-3.38, 3.7, 40.56], [-1.7, 6.32, 40.57], [-1.82, 6.13, 38.62], [-3.64, 5.8, 38.62], [-1.37, 4.34, 38.62], [-3.38, 3.7, 36.65], [-1.7, 6.32, 36.65], [-1.82, 6.13, 34.68], [-3.64, 5.8, 34.68], [-1.37, 4.34, 34.68], [-3.38, 3.7, 32.71], [-1.7, 6.32, 32.71], [-1.87, 6.13, 30.68], [-3.67, 5.83, 30.72], [-1.38, 4.37, 30.77], [-3.39, 3.81, 28.72], [-1.84, 6.04, 28.64], [-1.53, 6.4, 26.78], [-3.25, 5.92, 25.95], [-1.54, 3.99, 25.98], [0.55, 4.67, 44.42], [-0.96, 2.32, 44.47], [-1.09, 2.13, 42.6], [-2.93, 1.78, 42.58], [-0.63, 0.31, 42.58], [0.57, 4.7, 40.56], [-0.97, 2.31, 40.57], [-1.09, 2.11, 38.62], [-2.91, 1.78, 38.62], [-0.64, 0.33, 38.62], [0.57, 4.71, 36.65], [-0.97, 2.31, 36.65], [-1.09, 2.11, 34.68], [-2.91, 1.78, 34.68], [-0.64, 0.33, 34.68], [0.57, 4.71, 32.71], [-0.97, 2.31, 32.71], [-1.14, 2.12, 30.67], [-2.96, 1.79, 30.7], [-0.62, 0.32, 30.71], [0.58, 4.68, 28.8], [-1.01, 2.36, 28.84], [-1.14, 2.37, 26.66], [-2.89, 1.68, 27.17], [-0.85, 1.2, 25.39]], "relaxed_positions_A": [[-3.63, 6.09, 6.74], [-8.72, 8.94, 6.73], [-5.05, 5.01, 7.79], [-3.43, 7.52, 7.52], [-4.78, 7.23, 8.48], [-7.61, 7.83, 8.49], [-6.48, 5.44, 9.17], [-9.13, 4.59, 9.18], [-6.19, 7.52, 9.99], [-2.29, 5.02, 10.03], [-7.93, 6.38, 10.88], [-7.66, 3.65, 10.88], [-7.19, 8.67, 11.47], [-5.18, 6.38, 11.47], [-6.66, 2.51, 12.33], [-5.04, 5.02, 12.33], [-11.86, 4.57, 13.19], [-3.74, 5.46, 13.19], [-4.88, 7.96, 13.79], [-7.49, 7.08, 13.79], [-2.29, 5.02, 14.65], [-6.19, 7.52, 14.65], [-9.55, 3.88, 15.51], [-6.05, 6.15, 15.51], [-3.29, 6.15, 16.11], [-9.08, 8.89, 16.11], [-5.04, 5.02, 16.97], [-6.66, 2.51, 16.97], [-4.74, 7.08, 17.83], [-7.64, 7.96, 17.83], [-6.5, 5.46, 18.43], [-9.1, 4.57, 18.43], [-6.19, 7.52, 19.29], [-2.29, 5.02, 19.29], [-7.92, 6.39, 20.14], [-7.65, 3.65, 20.15], [-7.15, 8.66, 20.77], [-5.16, 6.37, 20.75], [-3.4, 7.5, 21.58], [-4.98, 5.01, 21.6], [-11.86, 4.56, 22.45], [-3.71, 5.45, 22.49], [-4.83, 8.0, 23.02], [-7.49, 7.09, 23.13], [-7.69, 5.04, 23.81], [-6.13, 7.58, 23.88], [-9.53, 4.05, 24.55], [-5.93, 6.3, 24.81], [-9.14, 6.09, 6.74], [-0.93, 3.93, 6.73], [-10.56, 5.01, 7.79], [-8.94, 7.52, 7.52], [-10.29, 7.23, 8.48], [0.19, 2.81, 8.49], [-11.99, 5.44, 9.17], [1.9, 4.59, 9.18], [1.61, 2.51, 9.99], [-7.8, 5.02, 10.03], [-0.13, 1.36, 10.88], [-9.95, 8.67, 10.88], [0.61, 3.65, 11.47], [-10.69, 6.38, 11.47], [-8.94, 7.52, 12.33], [-10.56, 5.02, 12.33], [-0.84, 4.57, 13.19], [-9.25, 5.46, 13.19], [-10.4, 7.96, 13.79], [0.31, 2.07, 13.79], [-7.8, 5.02, 14.65], [1.61, 2.51, 14.65], [1.47, 3.88, 15.51], [-11.56, 6.15, 15.51], [-8.8, 6.15, 16.11], [-1.28, 3.88, 16.11], [-10.56, 5.02, 16.97], [-8.94, 7.52, 16.97], [-10.25, 7.08, 17.83], [0.16, 2.95, 17.83], [-12.01, 5.46, 18.43], [1.92, 4.57, 18.43], [1.61, 2.51, 19.29], [-7.8, 5.02, 19.29], [-0.16, 1.36, 20.16], [-9.94, 8.65, 20.12], [0.57, 3.67, 20.77], [-10.7, 6.37, 20.73], [-8.95, 7.55, 21.59], [-10.55, 5.03, 21.62], [-0.88, 4.56, 22.58], [-9.22, 5.5, 22.43], [-10.4, 7.96, 22.99], [0.3, 2.09, 23.04], [3.18, 5.01, 23.99], [-11.67, 7.46, 23.87], [1.67, 3.68, 24.92], [-11.49, 6.04, 24.61], [-1.34, 1.08, 6.74], [-6.44, 3.93, 6.73], [0.47, 5.01, 7.79], [-1.14, 2.51, 7.52], [-2.49, 2.21, 8.48], [-5.32, 2.81, 8.49], [-0.97, 5.44, 9.17], [-3.61, 4.59, 9.18], [-3.9, 2.51, 9.99], [-0.0, 0.0, 10.03], [-2.42, 6.38, 10.88], [-2.15, 3.65, 10.88], [-4.91, 3.65, 11.47], [-2.89, 1.36, 11.47], [-1.14, 2.51, 12.33], [0.47, 5.02, 12.33], [-6.35, 4.57, 13.19], [1.77, 5.46, 13.19], [-2.6, 2.95, 13.79], [-5.2, 2.07, 13.79], [3.22, 5.02, 14.65], [-3.9, 2.51, 14.65], [-4.04, 3.88, 15.51], [-0.54, 6.15, 15.51], [-1.0, 1.14, 16.11], [-6.8, 3.88, 16.11], [0.47, 5.02, 16.97], [-1.14, 2.51, 16.97], [-2.45, 2.07, 17.83], [-5.35, 2.95, 17.83], [-0.98, 5.46, 18.43], [-3.59, 4.57, 18.43], [-3.9, 2.51, 19.29], [3.22, 5.02, 19.29], [-2.43, 6.39, 20.12], [-2.16, 3.66, 20.17], [-4.89, 3.64, 20.75], [-2.95, 1.38, 20.82], [-1.18, 2.51, 21.66], [0.41, 5.01, 21.68], [-6.28, 4.58, 22.47], [1.72, 5.45, 22.53], [-2.59, 2.91, 23.24], [-5.25, 2.07, 23.05], [-2.37, 4.98, 24.14], [-4.0, 2.53, 23.96], [-4.22, 3.97, 24.68], [-0.8, 6.24, 24.92], [-4.13, 7.68, 44.42], [-5.65, 5.33, 44.47], [-5.77, 5.14, 42.59], [-7.61, 4.79, 42.58], [-5.32, 3.32, 42.58], [-4.11, 7.71, 40.56], [-5.65, 5.32, 40.57], [-5.77, 5.12, 38.61], [-7.59, 4.79, 38.62], [-5.32, 3.34, 38.61], [-4.11, 7.72, 36.64], [-5.65, 5.32, 36.64], [-5.77, 5.12, 34.67], [-7.59, 4.79, 34.67], [-5.32, 3.34, 34.67], [-4.11, 7.72, 32.7], [-5.65, 5.32, 32.7], [-5.76, 5.18, 30.86], [-7.52, 4.84, 30.76], [-5.25, 3.41, 30.62], [-4.47, 7.87, 27.89], [-5.58, 5.53, 27.75], [-5.39, 4.87, 26.08], [-7.12, 4.32, 25.63], [-5.15, 3.13, 26.92], [-12.03, 5.68, 44.42], [-10.33, 8.34, 44.47], [-10.45, 8.15, 42.59], [1.02, 2.79, 42.58], [-10.0, 6.33, 42.58], [-12.02, 5.7, 40.56], [-10.33, 8.33, 40.57], [-10.45, 8.13, 38.61], [1.04, 2.79, 38.62], [-10.0, 6.35, 38.61], [-12.01, 5.71, 36.64], [-10.33, 8.32, 36.64], [-10.45, 8.13, 34.67], [1.04, 2.79, 34.67], [-10.0, 6.35, 34.67], [-12.01, 5.71, 32.7], [-10.33, 8.32, 32.7], [-10.4, 8.17, 30.81], [1.1, 2.83, 30.7], [-9.97, 6.44, 30.73], [-11.97, 5.66, 28.84], [-10.28, 8.47, 28.36], [-10.74, 7.91, 26.65], [0.83, 2.6, 27.08], [-10.1, 6.18, 26.8], [-8.08, 6.68, 44.42], [-9.6, 4.33, 44.47], [-9.72, 4.13, 42.59], [-8.34, 8.81, 42.58], [-6.04, 7.33, 42.58], [-8.06, 6.71, 40.56], [-9.6, 4.32, 40.57], [-9.73, 4.12, 38.61], [-8.32, 8.81, 38.62], [-6.05, 7.35, 38.61], [-8.06, 6.71, 36.64], [-9.61, 4.31, 36.64], [-9.73, 4.12, 34.67], [-8.32, 8.81, 34.67], [-6.05, 7.35, 34.67], [-8.06, 6.71, 32.7], [-9.61, 4.31, 32.7], [-9.68, 4.03, 30.69], [-8.35, 8.77, 30.71], [-6.01, 7.22, 30.62], [-8.08, 6.65, 28.62], [-9.47, 4.47, 29.03], [-10.74, 4.57, 25.9], [-9.27, 8.95, 25.68], [-7.03, 8.32, 26.95], [-3.4, 3.67, 44.42], [-1.69, 6.34, 44.47], [-1.82, 6.14, 42.59], [-3.66, 5.8, 42.58], [-1.36, 4.32, 42.58], [-3.38, 3.7, 40.56], [-1.7, 6.32, 40.57], [-1.82, 6.13, 38.61], [-3.64, 5.8, 38.62], [-1.37, 4.34, 38.61], [-3.38, 3.7, 36.64], [-1.7, 6.32, 36.64], [-1.82, 6.13, 34.67], [-3.64, 5.8, 34.67], [-1.37, 4.34, 34.67], [-3.38, 3.7, 32.7], [-1.7, 6.32, 32.7], [-1.87, 6.13, 30.67], [-3.68, 5.82, 30.72], [-1.38, 4.36, 30.76], [-3.39, 3.81, 28.72], [-1.84, 6.05, 28.66], [-1.54, 6.41, 26.78], [-3.23, 5.93, 25.95], [-1.54, 3.96, 25.97], [0.55, 4.67, 44.42], [-0.97, 2.32, 44.47], [-1.09, 2.13, 42.59], [-2.93, 1.78, 42.58], [-0.64, 0.31, 42.58], [0.57, 4.7, 40.56], [-0.97, 2.31, 40.57], [-1.09, 2.11, 38.61], [-2.91, 1.78, 38.62], [-0.64, 0.33, 38.61], [0.57, 4.71, 36.64], [-0.97, 2.31, 36.64], [-1.09, 2.11, 34.67], [-2.91, 1.78, 34.67], [-0.64, 0.33, 34.67], [0.57, 4.71, 32.7], [-0.97, 2.31, 32.7], [-1.14, 2.12, 30.67], [-2.96, 1.79, 30.69], [-0.62, 0.32, 30.7], [0.59, 4.68, 28.8], [-1.0, 2.36, 28.83], [-1.14, 2.36, 26.67], [-2.89, 1.68, 27.17], [-0.84, 1.19, 25.4]], "largest_force_eV_per_A": 0.026}, "notes_on_the_results": {"warnings": ["In the slab of BaTiO₃, the elements' potentials have shifted from the bulk's by amounts that differ by 0.34 eV, and their mean places its edges.", "The joined cell has rearranged, moving an atom of O in BaTiO₃ by 1.6 Å, and another search could end elsewhere."]}, "run_times": ["structure search with the learned potential PET-MAD and D3 (269 atoms): 1,513 s on 16 vCPUs (AMD EPYC).", "r²SCAN+rVV10 potentials and edges of a bulk crystal in our DFT code, 2 runs (5 to 12 atoms): 7 to 17 s each on 16 vCPUs (AMD EPYC, Intel Xeon).", "HSE06 band edges of a bulk crystal in our DFT code, 2 runs (5 to 12 atoms): 19 to 29 s each on 16 vCPUs (Intel Xeon).", "r²SCAN+rVV10 relaxation of a slab in our DFT code, 5 runs (125 to 269 atoms): 126 to 2,396 s each on 16 vCPUs (AMD EPYC, Intel Xeon).", "r²SCAN+rVV10 single point of a slab in our DFT code, 5 runs (125 to 269 atoms): 70 to 502 s each on 16 vCPUs (AMD EPYC)."]}